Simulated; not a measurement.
{"series": "Adsorption of compounds of Hf on Ru(0001), with a full layer of H in fcc hollows", "what_changes": "the ligands", "about": "These values are gathered from the members' own records, and the series may have further members that aren't given here. A pair of members is compared in the methods that have both. The methods disagree on it if two put it in opposite orders, each by more than any stated margin, and it's otherwise too close to tell if one is within that margin. Signs are counted likewise. A percentage is null where the mean size is within the margin. Agreement between methods doesn't show that they're right.", "quantities": [{"quantity": "adsorption energy, in eV", "methods_and_checks": ["Plane-wave PAW DFT, with one adsorbate in a periodic slab's cell. A learned potential proposed the poses, r²SCAN+rVV10 relaxed the best, and the other functionals took its lowest structure, which they relaxed again on metals and left as it was elsewhere, so another form may be lower in them. Each value is for the lowest structure found in which the adsorbate stays whole, counted from the clean slab and the free adsorbate, and is negative for binding. A member that reacted in every start, or in effect in its lowest structure, is missing. Reactions weren't searched for and no barrier was calculated, so a member with no remark on a lower product may be only metastable too. Members can also differ in their cell, as each one's coverage shows, and unlike surfaces in their slab's thickness and in how fully they're ended."], "members": [{"member": "HfF4", "note": "1.0 per nm²; no bond to the surface; its class is unchecked against measurements", "r²SCAN+rVV10": -0.44, "rev-vdW-DF2": -0.28, "vdW-DF2": -0.31}, {"member": "HfCl4", "note": "1.0 per nm²; no bond to the surface; its class is unchecked against measurements", "r²SCAN+rVV10": -0.5, "rev-vdW-DF2": -0.41, "vdW-DF2": -0.41}, {"member": "HfBr4", "note": "1.0 per nm²; no bond to the surface; its class is unchecked against measurements", "r²SCAN+rVV10": -0.58, "rev-vdW-DF2": -0.47, "vdW-DF2": -0.47}, {"member": "HfI4", "note": "1.0 per nm²; no bond to the surface; its class is unchecked against measurements", "r²SCAN+rVV10": -0.71, "rev-vdW-DF2": -0.59, "vdW-DF2": -0.56}, {"member": "Hf(OMe)4", "note": "1.0 per nm²; no bond to the surface; counted from the monomer, though its vapour can be largely dimers; its class is unchecked against measurements", "r²SCAN+rVV10": -0.81, "rev-vdW-DF2": -0.63, "vdW-DF2": -0.62}, {"member": "HfCp2Cl2", "note": "1.0 per nm²; no bond to the surface; its class is unchecked against measurements", "r²SCAN+rVV10": -0.77, "rev-vdW-DF2": -0.63, "vdW-DF2": -0.61}, {"member": "HfCp2Me2", "note": "1.0 per nm²; no bond to the surface; its class is unchecked against measurements", "r²SCAN+rVV10": -0.74, "rev-vdW-DF2": -0.6, "vdW-DF2": -0.59}, {"member": "Hf(OEt)4", "note": "0.6 per nm²; no bond to the surface; counted from the monomer, though its vapour can be largely dimers; the search also met a lower product of a reaction, at -1.17 eV in r²SCAN+rVV10; its class is unchecked against measurements", "r²SCAN+rVV10": -1.07, "rev-vdW-DF2": -0.86, "vdW-DF2": -0.82}, {"member": "Hf(MeCp)2Me(OMe)", "note": "0.6 per nm²; no bond to the surface; its class is unchecked against measurements", "r²SCAN+rVV10": -0.87, "rev-vdW-DF2": -0.71, "vdW-DF2": -0.67}, {"member": "Hf(NMe2)4", "note": "1.0 per nm²; no bond to the surface; the search also met a lower product of a reaction, at -1.61 eV in r²SCAN+rVV10; its class is unchecked against measurements", "r²SCAN+rVV10": -1.17, "rev-vdW-DF2": -0.94, "vdW-DF2": -0.81}, {"member": "HfCp(NMe2)3", "note": "1.0 per nm²; no bond to the surface; the search also met a lower product of a reaction, at -1.42 eV in r²SCAN+rVV10; its class is unchecked against measurements", "r²SCAN+rVV10": -1.05, "rev-vdW-DF2": -0.86, "vdW-DF2": -0.77}, {"member": "Hf(OiPr)4", "note": "0.6 per nm²; no bond to the surface; counted from the monomer, though its vapour can be largely dimers; its class is unchecked against measurements", "r²SCAN+rVV10": -1.26, "rev-vdW-DF2": -1.03, "vdW-DF2": -0.95}, {"member": "Hf(NEtMe)4", "note": "0.6 per nm²; no bond to the surface; the search also met a lower product of a reaction, at -1.58 eV in r²SCAN+rVV10; its class is unchecked against measurements", "r²SCAN+rVV10": -1.17, "rev-vdW-DF2": -1.0, "vdW-DF2": -0.96}, {"member": "Hf(OtBu)4", "note": "0.6 per nm²; no bond to the surface; its class is unchecked against measurements", "r²SCAN+rVV10": -1.05, "rev-vdW-DF2": -0.85, "vdW-DF2": -0.86}, {"member": "Hf(NEt2)4", "note": "0.6 per nm²; no bond to the surface; the search also met a lower product of a reaction, at -1.67 eV in r²SCAN+rVV10; its class is unchecked against measurements", "r²SCAN+rVV10": -1.33, "rev-vdW-DF2": -1.1, "vdW-DF2": -1.04}], "agreement": {"margin": 0.05, "all methods": {"on_each_member's_sign": {"agree": 15, "disagree": 0}, "on_each_pair's_order": {"agree": 90, "disagree": 0, "too_close_to_tell": 15}}, "rev-vdW-DF2 against r²SCAN+rVV10": {"on_each_member's_sign": {"agree": 15, "disagree": 0}, "on_each_pair's_order": {"agree": 94, "disagree": 0, "too_close_to_tell": 11}, "mean_difference": 0.171, "mean_absolute_difference_as_percent_of_the_mean_size": 18.9, "mean_absolute_difference_in_changes_between_members_as_percent_of_their_mean_size": 16.1}, "vdW-DF2 against r²SCAN+rVV10": {"on_each_member's_sign": {"agree": 15, "disagree": 0}, "on_each_pair's_order": {"agree": 91, "disagree": 0, "too_close_to_tell": 14}, "mean_difference": 0.205, "mean_absolute_difference_as_percent_of_the_mean_size": 22.7, "mean_absolute_difference_in_changes_between_members_as_percent_of_their_mean_size": 27.7}}}]}